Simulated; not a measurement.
{"formula": "FrNi2Te3", "space_group": "P-3m1", "property": "Bader charges", "method": {"name": "r²SCAN+rVV10, with Bader's analysis of the density", "program": "our DFT code", "known_error": "In our tests on over 100 crystals, our DFT code's and VASP's mean charges of an element differed by 0.01 e in the median, and by about 0.3 e at most, in perchlorates, where our DFT code's match a calculation with all the electrons."}, "notes": ["Sites are numbered by element in the order of the structure's list, and are given only where an element's atoms differ by 0.05 e or more.", "A Bader charge is not an oxidation state: in a salt it's usually smaller, and in an alloy it also counts how the atoms share the space.", "Our own script averages the atoms' charges, and gives any maximum of the density on a bond between two like atoms of a non-metal or metalloid to those atoms.", "The values leave out spin–orbit coupling.", "The remaining notes are on the crystal's structure and ground state.", "Nearly all the compounds of Fr from which the hull is built are copies of like elements' compounds, so a missing competing phase is likelier than usual.", "Without spin–orbit coupling, a narrow gap in r²SCAN+rVV10 of a compound of Sb, Te, Hg or Tl can be too wide as well as too narrow."], "values": {"mean_charges_e": {"Fr": 0.76, "Ni": 0.07, "Te": -0.3}, "charges_of_unlike_sites_e": {"Ni1": 0.13, "Ni2": 0.05}, "mean_basin_volumes_Å3": {"Fr": 43.3, "Ni": 14.8, "Te": 37.1}}, "structure": {"cell": {"a": 7.586, "c": 7.486}, "sites": [["Fr", "2d", "1/3", "2/3", 0.3746], ["Ni", "1a", 0, 0, 0], ["Ni", "3e", 0.5, 0, 0], ["Te", "6i", 0.171, 0.829, 0.8331]], "relaxed_in": "r²SCAN+rVV10", "starting_structure": "a guess, made by putting other elements into another crystal's structure, with its cell estimated from like compounds, by learned potentials and a fit to DFT's volumes"}, "ground_state": {"method": "r²SCAN+rVV10", "program": "our DFT code", "energy_above_hull_meV_per_atom": 36, "magnetic_order": "none"}, "run_times": {"this_property": ["Our DFT code, r²SCAN+rVV10 single point with Bader charges (12 atoms, 5×5×5 k-mesh): 55 s on 4 vCPUs (Intel Xeon)."]}}